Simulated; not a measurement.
{"series": "Pairs of an interstitial Li with a defect on a site of Hf in monoclinic HfO2, at the charge 0", "what_changes": "the partner", "about": "These values are gathered from the members' own records, and the series may have further members that aren't given here. A pair of members is compared in the methods that have both. The methods disagree on it if two put it in opposite orders, each by more than any stated margin, and it's otherwise too close to tell if one is within that margin. Signs are counted likewise. A percentage is null where the mean size is within the margin. Agreement between methods doesn't show that they're right.", "quantities": [{"quantity": "the relaxation volume, in Å³", "methods_and_checks": ["Plane-wave PAW DFT, from supercells' stresses, with each method on its own lattice. Against measurements, and as a share of their mean size, HSE06 missed the volumes of 12 dopants in Si, Ge, GaAs and diamond by 20% on average, the pressure shifts of 16 levels in Si, Ge, GaAs and InP by 19%, and the traceless dipoles of 6 defects in Si and diamond by 26%, with every clear sign right. Most of those levels' shifts are largely the band's own. No other host was checked, and so no oxide or nitride."], "members": [{"member": "Al on a site of Hf", "HSE06": -3.1, "DD-r²SCAN": -2.5, "r²SCAN": -2.3}, {"member": "In on a site of Hf", "HSE06": 5.1, "DD-r²SCAN": 5.4, "r²SCAN": 5.8, "HSEsol": 5.7}, {"member": "La on a site of Hf", "HSE06": 18.6, "DD-r²SCAN": 18.8, "r²SCAN": 18.7}, {"member": "Lu on a site of Hf", "HSE06": 7.1, "DD-r²SCAN": 7.3, "r²SCAN": 7.2, "HSEsol": 7.5}, {"member": "Sc on a site of Hf", "HSE06": 1.9, "DD-r²SCAN": 2.4, "r²SCAN": 2.5, "HSEsol": 2.6}, {"member": "Ti on a site of Hf", "HSE06": -0.4, "DD-r²SCAN": 0.1, "r²SCAN": 0.0}, {"member": "Y on a site of Hf", "HSE06": 9.4, "DD-r²SCAN": 9.9, "r²SCAN": 10.0}], "agreement": {"margin": 0.7, "all methods": {"on_each_member's_sign": {"agree": 6, "disagree": 0, "too_close_to_tell": 1}, "on_each_pair's_order": {"agree": 21, "disagree": 0}}, "DD-r²SCAN against HSE06": {"on_each_member's_sign": {"agree": 6, "disagree": 0, "too_close_to_tell": 1}, "on_each_pair's_order": {"agree": 21, "disagree": 0}, "mean_difference": 0.4, "mean_absolute_difference_as_percent_of_the_mean_size": 6.1, "mean_absolute_difference_in_changes_between_members_as_percent_of_their_mean_size": 2.2}, "r²SCAN against HSE06": {"on_each_member's_sign": {"agree": 6, "disagree": 0, "too_close_to_tell": 1}, "on_each_pair's_order": {"agree": 21, "disagree": 0}, "mean_difference": 0.471, "mean_absolute_difference_as_percent_of_the_mean_size": 7.2, "mean_absolute_difference_in_changes_between_members_as_percent_of_their_mean_size": 3.9}, "HSEsol against HSE06": {"on_each_member's_sign": {"agree": 3, "disagree": 0}, "on_each_pair's_order": {"agree": 3, "disagree": 0}, "mean_difference": 0.567, "mean_absolute_difference_as_percent_of_the_mean_size": 12.1, "mean_absolute_difference_in_changes_between_members_as_percent_of_their_mean_size": 5.8}}}]}